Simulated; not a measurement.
{"series": "Adsorption of the straight alkanes on hydroxylated α-Al₂O₃(0001), with 15.3 bridging OH per nm²", "what_changes": "the chain's length", "about": "These values are gathered from the members' own records, and the series may have further members that aren't given here. A pair of members is compared in the methods that have both. The methods disagree on it if two put it in opposite orders, each by more than any stated margin, and it's otherwise too close to tell if one is within that margin. Signs are counted likewise. A percentage is null where the mean size is within the margin. Agreement between methods doesn't show that they're right.", "quantities": [{"quantity": "adsorption energy, in eV", "methods_and_checks": ["Plane-wave PAW DFT, with one adsorbate in a periodic slab's cell. A learned potential proposed the poses, r²SCAN+rVV10 relaxed the best, and the other functionals took its lowest structure, which they relaxed again on metals and left as it was elsewhere, so another form may be lower in them. Each value is for the lowest structure found in which the adsorbate stays whole, counted from the clean slab and the free adsorbate, and is negative for binding. A member that reacted in every start, or in effect in its lowest structure, is missing. Reactions weren't searched for and no barrier was calculated, so a member with no remark on a lower product may be only metastable too. Members can also differ in their cell, as each one's coverage shows, and unlike surfaces in their slab's thickness and in how fully they're ended."], "members": [{"member": "CH4", "note": "0.7 per nm²; no bond to the surface; its class is unchecked against measurements", "r²SCAN+rVV10": -0.17, "rev-vdW-DF2": -0.15, "RPBE-D3": -0.2, "HSE06-D3": -0.19, "ωB97M-V": -0.18}, {"member": "C2H6", "note": "0.7 per nm²; no bond to the surface; its class is unchecked against measurements", "r²SCAN+rVV10": -0.27, "rev-vdW-DF2": -0.24, "RPBE-D3": -0.32, "HSE06-D3": -0.3, "ωB97M-V": -0.29}, {"member": "C3H8", "note": "0.7 per nm²; no bond to the surface; its class is unchecked against measurements", "r²SCAN+rVV10": -0.34, "rev-vdW-DF2": -0.3, "RPBE-D3": -0.39, "HSE06-D3": -0.38, "ωB97M-V": -0.37}, {"member": "butane", "note": "0.7 per nm²; no bond to the surface; its class is unchecked against measurements", "r²SCAN+rVV10": -0.42, "rev-vdW-DF2": -0.36, "RPBE-D3": -0.48, "HSE06-D3": -0.46, "ωB97M-V": -0.46}, {"member": "hexane", "note": "0.7 per nm²; no bond to the surface; its class is unchecked against measurements", "r²SCAN+rVV10": -0.61, "rev-vdW-DF2": -0.53, "RPBE-D3": -0.66, "HSE06-D3": -0.67, "ωB97M-V": -0.66}], "agreement": {"margin": 0.05, "all methods": {"on_each_member's_sign": {"agree": 5, "disagree": 0}, "on_each_pair's_order": {"agree": 10, "disagree": 0}}, "rev-vdW-DF2 against r²SCAN+rVV10": {"on_each_member's_sign": {"agree": 5, "disagree": 0}, "on_each_pair's_order": {"agree": 10, "disagree": 0}, "mean_difference": 0.046, "mean_absolute_difference_as_percent_of_the_mean_size": 12.7, "mean_absolute_difference_in_changes_between_members_as_percent_of_their_mean_size": 14.6}, "RPBE-D3 against r²SCAN+rVV10": {"on_each_member's_sign": {"agree": 5, "disagree": 0}, "on_each_pair's_order": {"agree": 10, "disagree": 0}, "mean_difference": -0.048, "mean_absolute_difference_as_percent_of_the_mean_size": 13.3, "mean_absolute_difference_in_changes_between_members_as_percent_of_their_mean_size": 5.8}, "HSE06-D3 against r²SCAN+rVV10": {"on_each_member's_sign": {"agree": 5, "disagree": 0}, "on_each_pair's_order": {"agree": 10, "disagree": 0}, "mean_difference": -0.038, "mean_absolute_difference_as_percent_of_the_mean_size": 10.5, "mean_absolute_difference_in_changes_between_members_as_percent_of_their_mean_size": 8.7}, "ωB97M-V against r²SCAN+rVV10": {"on_each_member's_sign": {"agree": 5, "disagree": 0}, "on_each_pair's_order": {"agree": 10, "disagree": 0}, "mean_difference": -0.03, "mean_absolute_difference_as_percent_of_the_mean_size": 8.3, "mean_absolute_difference_in_changes_between_members_as_percent_of_their_mean_size": 9.7}}}]}